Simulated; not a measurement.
{"series": "Diffusion of Ti in place of Ni, with one Ni vacancy, along grain boundaries of NiSi (MnP type)", "what_changes": "the boundary", "about": "These values are gathered from the members' own records, and the series may have further members that aren't given here. A pair of members is compared in the methods that have both. The methods disagree on it if two put it in opposite orders, each by more than any stated margin, and it's otherwise too close to tell if one is within that margin. Signs are counted likewise. A percentage is null where the mean size is within the margin. Agreement between methods doesn't show that they're right.", "quantities": [{"quantity": "migration barrier in the easiest direction, in eV", "methods_and_checks": ["r²SCAN forms and saddles in the DFT code, from a learned potential's search, with the other methods as single points on those structures, scaled to their own lattices. They're at 0 K, with one defect in a small periodic cell. Each migration barrier counts from the lowest state in its own cell, so a boundary that binds the mover can have a higher one than the crystal and still carry more. A migration barrier leaves out the cost of forming the defect. Antisites weren't sought beside a guest, while one of the host's own defects stands for any small group that was found with that atom less or more. Too few measurements could be compared to pass or fail our migration barriers in conducting compounds. The mean error of r²SCAN was 1.56 eV for 3 loosely measured activation energies of guests in films of TiN (205% of their size, with all of ours too high). Such measurements disagree widely, and a film may have open gaps between its grains."], "members": [{"member": "(011) twin boundary", "note": "For Ti in place of Ni, with one Ni vacancy, at the boundary: in this narrow cell it can travel through its periodic image, by a closed row of displaced atoms or by leaving a part of itself behind, which is no lone defect's route. Such forms, and the hops whose proposed paths do so, were set aside. ", "r²SCAN": 2.49, "PBEsol": 2.53, "RPBE": 2.24}, {"member": "(101) twin boundary", "note": "At the boundary a lone Ni vacancy's lowest route passes through antisites in r²SCAN. Those weren't sought systematically beside the guest, so the guest's barrier may be too high, and its values don't compare with that vacancy's.", "r²SCAN": 1.71, "PBEsol": 1.74, "RPBE": 1.5}, {"member": "(110) twin boundary", "r²SCAN": 2.42, "PBEsol": 2.35, "RPBE": 2.1}], "agreement": {"margin": 0.05, "all methods": {"on_each_member's_sign": {"agree": 3, "disagree": 0}, "on_each_pair's_order": {"agree": 3, "disagree": 0}}, "PBEsol against r²SCAN": {"on_each_member's_sign": {"agree": 3, "disagree": 0}, "on_each_pair's_order": {"agree": 3, "disagree": 0}, "mean_difference": 0.0, "mean_absolute_difference_as_percent_of_the_mean_size": 2.1, "mean_absolute_difference_in_changes_between_members_as_percent_of_their_mean_size": 14.1}, "RPBE against r²SCAN": {"on_each_member's_sign": {"agree": 3, "disagree": 0}, "on_each_pair's_order": {"agree": 3, "disagree": 0}, "mean_difference": -0.26, "mean_absolute_difference_as_percent_of_the_mean_size": 11.8, "mean_absolute_difference_in_changes_between_members_as_percent_of_their_mean_size": 14.1}}}, {"quantity": "segregation energy of the lowest state, in eV (negative where it's bound)", "methods_and_checks": ["r²SCAN forms and saddles in the DFT code, from a learned potential's search, with the other methods as single points on those structures, scaled to their own lattices. They're at 0 K, with one defect in a small periodic cell. Each migration barrier counts from the lowest state in its own cell, so a boundary that binds the mover can have a higher one than the crystal and still carry more. A migration barrier leaves out the cost of forming the defect. Antisites weren't sought beside a guest, while one of the host's own defects stands for any small group that was found with that atom less or more. Too few measurements could be compared to pass or fail our migration barriers in conducting compounds. The mean error of r²SCAN was 1.56 eV for 3 loosely measured activation energies of guests in films of TiN (205% of their size, with all of ours too high). Such measurements disagree widely, and a film may have open gaps between its grains. "], "members": [{"member": "(011) twin boundary", "note": "For Ti in place of Ni, with one Ni vacancy, at the boundary: in this narrow cell it can travel through its periodic image, by a closed row of displaced atoms or by leaving a part of itself behind, which is no lone defect's route. Such forms, and the hops whose proposed paths do so, were set aside. ", "r²SCAN": -0.81, "PBEsol": -0.8, "RPBE": -0.68}, {"member": "(101) twin boundary", "note": "At the boundary a lone Ni vacancy's lowest route passes through antisites in r²SCAN. Those weren't sought systematically beside the guest, so the guest's barrier may be too high, and its values don't compare with that vacancy's.", "r²SCAN": -1.89, "PBEsol": -1.73, "RPBE": -1.57}, {"member": "(110) twin boundary", "r²SCAN": -1.34, "PBEsol": -1.25, "RPBE": -1.2}], "agreement": {"margin": 0.05, "all methods": {"on_each_member's_sign": {"agree": 3, "disagree": 0}, "on_each_pair's_order": {"agree": 3, "disagree": 0}}, "PBEsol against r²SCAN": {"on_each_member's_sign": {"agree": 3, "disagree": 0}, "on_each_pair's_order": {"agree": 3, "disagree": 0}, "mean_difference": 0.0867, "mean_absolute_difference_as_percent_of_the_mean_size": 6.4, "mean_absolute_difference_in_changes_between_members_as_percent_of_their_mean_size": 13.9}, "RPBE against r²SCAN": {"on_each_member's_sign": {"agree": 3, "disagree": 0}, "on_each_pair's_order": {"agree": 3, "disagree": 0}, "mean_difference": 0.197, "mean_absolute_difference_as_percent_of_the_mean_size": 14.6, "mean_absolute_difference_in_changes_between_members_as_percent_of_their_mean_size": 17.6}}}, {"quantity": "migration barrier in the easiest direction less the perfect crystal's, in eV", "methods_and_checks": ["r²SCAN forms and saddles in the DFT code, from a learned potential's search, with the other methods as single points on those structures, scaled to their own lattices. They're at 0 K, with one defect in a small periodic cell. Each migration barrier counts from the lowest state in its own cell, so a boundary that binds the mover can have a higher one than the crystal and still carry more. A migration barrier leaves out the cost of forming the defect. Antisites weren't sought beside a guest, while one of the host's own defects stands for any small group that was found with that atom less or more. Too few measurements could be compared to pass or fail our migration barriers in conducting compounds. The mean error of r²SCAN was 1.56 eV for 3 loosely measured activation energies of guests in films of TiN (205% of their size, with all of ours too high). Such measurements disagree widely, and a film may have open gaps between its grains."], "members": [{"member": "(011) twin boundary", "note": "For Ti in place of Ni, with one Ni vacancy, at the boundary: in this narrow cell it can travel through its periodic image, by a closed row of displaced atoms or by leaving a part of itself behind, which is no lone defect's route. Such forms, and the hops whose proposed paths do so, were set aside. ", "r²SCAN": 0.24, "PBEsol": 0.22, "RPBE": 0.19}, {"member": "(101) twin boundary", "note": "At the boundary a lone Ni vacancy's lowest route passes through antisites in r²SCAN. Those weren't sought systematically beside the guest, so the guest's barrier may be too high, and its values don't compare with that vacancy's.", "r²SCAN": -0.54, "PBEsol": -0.57, "RPBE": -0.55}, {"member": "(110) twin boundary", "r²SCAN": 0.17, "PBEsol": 0.03, "RPBE": 0.05}], "agreement": {"margin": 0.05, "all methods": {"on_each_member's_sign": {"agree": 2, "disagree": 0, "too_close_to_tell": 1}, "on_each_pair's_order": {"agree": 3, "disagree": 0}}, "PBEsol against r²SCAN": {"on_each_member's_sign": {"agree": 2, "disagree": 0, "too_close_to_tell": 1}, "on_each_pair's_order": {"agree": 3, "disagree": 0}, "mean_difference": -0.0633, "mean_absolute_difference_as_percent_of_the_mean_size": 20.0, "mean_absolute_difference_in_changes_between_members_as_percent_of_their_mean_size": 15.4}, "RPBE against r²SCAN": {"on_each_member's_sign": {"agree": 2, "disagree": 0, "too_close_to_tell": 1}, "on_each_pair's_order": {"agree": 3, "disagree": 0}, "mean_difference": -0.06, "mean_absolute_difference_as_percent_of_the_mean_size": 18.9, "mean_absolute_difference_in_changes_between_members_as_percent_of_their_mean_size": 14.1}}}, {"quantity": "activation energy of that mover's dilute flux in the easiest direction less the perfect crystal's, in eV (with the segregation energy counted)", "methods_and_checks": ["r²SCAN forms and saddles in the DFT code, from a learned potential's search, with the other methods as single points on those structures, scaled to their own lattices. They're at 0 K, with one defect in a small periodic cell. Each migration barrier counts from the lowest state in its own cell, so a boundary that binds the mover can have a higher one than the crystal and still carry more. A migration barrier leaves out the cost of forming the defect. Antisites weren't sought beside a guest, while one of the host's own defects stands for any small group that was found with that atom less or more. Too few measurements could be compared to pass or fail our migration barriers in conducting compounds. The mean error of r²SCAN was 1.56 eV for 3 loosely measured activation energies of guests in films of TiN (205% of their size, with all of ours too high). Such measurements disagree widely, and a film may have open gaps between its grains. "], "members": [{"member": "(011) twin boundary", "note": "For Ti in place of Ni, with one Ni vacancy, at the boundary: in this narrow cell it can travel through its periodic image, by a closed row of displaced atoms or by leaving a part of itself behind, which is no lone defect's route. Such forms, and the hops whose proposed paths do so, were set aside. ", "r²SCAN": -0.58, "PBEsol": -0.58, "RPBE": -0.49}, {"member": "(101) twin boundary", "note": "At the boundary a lone Ni vacancy's lowest route passes through antisites in r²SCAN. Those weren't sought systematically beside the guest, so the guest's barrier may be too high, and its values don't compare with that vacancy's.", "r²SCAN": -2.44, "PBEsol": -2.3, "RPBE": -2.12}, {"member": "(110) twin boundary", "r²SCAN": -1.17, "PBEsol": -1.21, "RPBE": -1.14}], "agreement": {"margin": 0.05, "all methods": {"on_each_member's_sign": {"agree": 3, "disagree": 0}, "on_each_pair's_order": {"agree": 3, "disagree": 0}}, "PBEsol against r²SCAN": {"on_each_member's_sign": {"agree": 3, "disagree": 0}, "on_each_pair's_order": {"agree": 3, "disagree": 0}, "mean_difference": 0.0333, "mean_absolute_difference_as_percent_of_the_mean_size": 4.3, "mean_absolute_difference_in_changes_between_members_as_percent_of_their_mean_size": 9.7}, "RPBE against r²SCAN": {"on_each_member's_sign": {"agree": 3, "disagree": 0}, "on_each_pair's_order": {"agree": 3, "disagree": 0}, "mean_difference": 0.147, "mean_absolute_difference_as_percent_of_the_mean_size": 10.5, "mean_absolute_difference_in_changes_between_members_as_percent_of_their_mean_size": 15.6}}}]}